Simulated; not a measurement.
{"material": "Pbam Bi₂Al₄O₉(001) on Pnma LaAsTe(001)", "family": "junctions of semiconductors and insulators", "design": {"substrate": "LaAsTe", "film": "Bi2Al4O9", "fit": 1}, "method": "One abrupt interface between two stoichiometric slabs in vacuum, at 0 K, with the film strained to the substrate. Indices are on the axes of each space group's standard setting. Each crystal was relaxed beforehand in r²SCAN+rVV10 in VASP. The learned potential PET-MAD ranked its faces and endings, and with D3 chose the arrangement, and but for magnetic metals and some other magnets set the film's thinning and inner displacements and each slab's far face, which DFT holds as they are. r²SCAN+rVV10 in our DFT code (PAW, 480 eV, dipole correction) relaxed up to 6 Å on each side of the interface, and the same atoms of each slab alone, for up to three pairs of endings. The values are those of the pair with the highest work of separation less the cost of its two cuts, which is the potential's less what the bare slabs gain in DFT. Band edges are those of the unstrained bulk crystals in HSE06, plus any spin–orbit shift from r²SCAN in VASP, lined up by the atoms' potentials in each slab's middle, and followed to the interface along any field there.", "check_against_measurements": {"summary": "The valence offsets were compared with published measurements on 103 pairs, whatever face was measured, and the conduction offsets on 40, many of them derived from measured gaps. They were 0.91 and 0.93 eV off (root mean square). Half of the valence offsets were within 0.38 eV, but 19 missed by over 1 eV, and the worst by 3.9 eV. Sorted afterwards, those with a face that is said to be made neutral by a partly filled plane, or with a warning of a field, did no better than predicting no change, and those with a gap of over 6 eV were about 1.2 eV off. The work and the dipole are unchecked. About a fifth of the library was added after this comparison: most of its magnets, ordered alloys and semimetals, every crystal of over 24 atoms, and those with Pr, Nd or a noble gas.", "properties": {"valence offset": {"bar": "missed, with a mean error in a change of 0.92 eV, against a bar of 0.35 and 1.76 for predicting no change", "least_change_taken_as_resolved": "0.95 eV"}, "conduction offset": {"bar": "missed, with a mean error in a change of 0.70 eV, against a bar of 0.35 and 1.42 for predicting no change", "least_change_taken_as_resolved": "0.95 eV"}}}, "warnings": ["Spin–orbit coupling may close or invert LaAsTe's gap, which these edges don't allow for, so they may be out by a few tenths of an eV.", "Only those faces of Bi₂Al₄O₉ that have small cells were tried, so it may have one of lower energy.", "Nothing tests how far the two crystals would react in time, or whether this interface could be grown. Other faces, endings or oxygen contents can give very different values."], "caution": "Some of these results are doubtful; see the notes after them.", "substrate": {"formula": "LaAsTe", "space_group": "Pnma", "lattice_lengths_A": [7.898, 4.183, 10.36], "face": "(001)", "cells_in_the_ending": 1, "outer_planes_before_relaxing": "LaTe, As at 1.2 Å, As at 2.0 Å", "on_the_relaxed_bare_face": "each element's outermost atom lies at a depth of 0.0 Å for Te, 0.5 Å for La and 1.2 Å for As", "hse06_gap_eV": 0.46, "r2scan_rvv10_gap_without_spin_orbit_coupling_eV": 0.27, "spin_orbit_coupling_included": true, "bare_ionisation_energy_eV": 4.17, "bare_electron_affinity_eV": 3.72}, "film": {"formula": "Bi2Al4O9", "space_group": "Pbam", "lattice_lengths_A": [7.695, 8.102, 5.677], "face": "(001)", "cells_in_the_ending": 1, "outer_planes_before_relaxing": "Bi₂O₂, Al₂O₄ at 1.4 Å, Al₄O₆ at 2.8 Å (the cut goes through a plane of Bi₄O₄, and leaves it partly filled, with Bi₂O₂)", "on_the_relaxed_bare_face": "each element's outermost atom lies at a depth of 0.0 Å for O, 0.0 Å for Bi and 1.5 Å for Al", "note": "The lattice lengths are the unstrained crystal's, and the bare levels the strained film's.", "hse06_gap_eV": 3.86, "r2scan_rvv10_gap_without_spin_orbit_coupling_eV": 3.17, "spin_orbit_coupling_included": true, "bare_ionisation_energy_eV": 6.08, "bare_electron_affinity_eV": 2.22}, "fit": "1 cell of Bi₂Al₄O₉(001) on 2 of LaAsTe(001), with [100] along [100], in 66.1 Å² and 180 atoms; the film is strained by +3.3% and +2.6% in the plane and −1.2% along its normal", "values": {"valence_offset_eV": -2.61, "conduction_offset_eV": 0.8, "work_of_separation_J_per_m2": 1.06, "shortest_distance_across_A": 2.3, "interface_dipole_eV": -0.71, "alignment": "straddling (type I), with the lower conduction edge in LaAsTe and the higher valence edge in LaAsTe"}, "standard_errors": {}, "definitions": {"valence_offset_eV": "The film's valence edge less the substrate's.", "conduction_offset_eV": "The film's conduction edge less the substrate's.", "work_of_separation_J_per_m2": "The energy to part the interface into two relaxed slabs, with the film still strained.", "shortest_distance_across_A": "The shortest distance between an atom of the substrate and one of the film.", "interface_dipole_eV": "How far joining raises the film's levels against the substrate's, from where a common vacuum level puts them."}, "search": ["the learned potential PET-MAD, with D3's dispersion, relaxed 32 placings, and has a work of separation of 1.10 J/m² for this one", "LaAsTe ends, before relaxing and in one cell of its face, in LaTe, As at 1.2 Å, As at 2.0 Å", "Bi₂Al₄O₉ ends, before relaxing and in one cell of its face, in Bi₂O₂, Al₂O₄ at 1.4 Å, Al₄O₆ at 2.8 Å (the cut goes through a plane of Bi₄O₄, and leaves it partly filled, with Bi₂O₂)"], "other_endings": [], "bonding": "shortest distance across 2.30 Å (O–La, the film's atom first); contacts within 1.17 times their covalent radii and 0.7 Å of both atoms' shortest: O–La 7.6 per nm² at 2.30–2.70 Å, Bi–As 3.0 per nm² at 2.82 Å, Bi–Te 1.5 per nm² at 3.06 Å", "structure": {"cell_A": [[0.0, 7.898, 0.0], [-8.367, 0.0, 0.0], [0.0, 0.0, 61.44]], "symbols": "La Te As As Te La La Te As As Te La La Te As As Te La La Te As As Te La La Te As As Te La La Te As As Te La La Te As As Te La La Te As As Te La La Te As As Te La La Te As As Te La Bi Bi O O O O O O Al Al Al Al Al Al O O O O O O Al Al O O O O Bi Bi Bi Bi O O O O O O O O Al Al Al Al Al Al O O O O O O Al Al O O O O Bi Bi Bi Bi O O O O O O O O Al Al Al Al Al Al O O O O O O Al Al O O O O Bi Bi Bi Bi O O O O O O O O Al Al Al Al Al Al O O O O O O Al Al O O O O Bi Bi O O", "substrate_atoms": 60, "positions_from_the_learned_potential_A": [[-1.04, 5.45, 7.43], [-3.14, 3.26, 6.84], [-1.05, 0.6, 8.06], [-3.14, 7.23, 8.97], [-1.04, 4.53, 10.37], [-3.14, 2.13, 10.12], [-3.14, 6.13, 12.19], [-1.05, 0.73, 12.24], [-3.14, 3.25, 13.4], [-1.05, 4.65, 14.2], [-3.14, 7.17, 15.36], [-1.05, 1.76, 15.42], [-1.05, 5.71, 17.37], [-3.14, 3.22, 17.42], [-1.05, 0.7, 18.58], [-3.14, 7.2, 19.38], [-1.05, 4.68, 20.54], [-3.14, 2.18, 20.6], [-3.14, 6.13, 22.55], [-1.05, 0.73, 22.6], [-3.14, 3.25, 23.76], [-1.05, 4.65, 24.56], [-3.14, 7.17, 25.72], [-1.05, 1.76, 25.78], [-1.06, 5.71, 27.71], [-3.12, 3.18, 27.75], [-1.1, 0.82, 28.9], [-3.06, 7.44, 29.72], [-1.07, 4.84, 30.83], [-3.12, 2.73, 32.16], [-5.22, 5.45, 7.43], [-7.32, 3.26, 6.84], [-5.23, 0.6, 8.06], [-7.32, 7.23, 8.97], [-5.23, 4.53, 10.37], [-7.32, 2.13, 10.12], [-7.32, 6.13, 12.19], [-5.23, 0.73, 12.24], [-7.32, 3.25, 13.4], [-5.23, 4.65, 14.2], [-7.32, 7.17, 15.36], [-5.23, 1.76, 15.42], [-5.23, 5.71, 17.37], [-7.32, 3.22, 17.42], [-5.23, 0.7, 18.58], [-7.32, 7.2, 19.38], [-5.23, 4.68, 20.54], [-7.32, 2.18, 20.6], [-7.32, 6.13, 22.55], [-5.23, 0.73, 22.6], [-7.32, 3.25, 23.76], [-5.23, 4.65, 24.56], [-7.32, 7.17, 25.72], [-5.23, 1.76, 25.78], [-5.2, 5.69, 27.75], [-7.33, 3.26, 27.68], [-5.27, 0.79, 29.14], [-7.28, 7.14, 29.67], [-5.31, 4.34, 30.59], [-7.63, 2.36, 30.9], [-7.34, 4.4, 54.6], [-3.16, 2.56, 54.6], [-5.32, 4.71, 54.59], [-1.12, 2.28, 54.6], [-3.05, 4.3, 53.23], [-7.57, 6.01, 53.4], [-7.23, 2.66, 53.23], [-3.34, 0.95, 53.39], [-4.64, 5.12, 53.04], [-0.46, 1.85, 53.05], [-2.12, 4.31, 51.68], [-8.09, 6.61, 51.85], [-3.9, 0.36, 51.86], [-6.31, 2.66, 51.68], [-1.02, 5.58, 51.28], [-5.19, 1.4, 51.3], [-5.61, 4.28, 51.79], [-4.38, 6.52, 51.97], [-0.2, 0.45, 51.97], [-1.43, 2.69, 51.8], [-5.13, 5.49, 50.48], [-0.95, 1.48, 50.48], [-6.79, 6.48, 50.57], [-3.38, 4.48, 50.44], [-2.61, 0.49, 50.58], [-7.57, 2.49, 50.44], [-7.87, 4.07, 49.05], [-2.4, 6.85, 49.05], [-6.58, 0.12, 49.05], [-3.69, 2.9, 49.05], [-5.69, 4.35, 49.05], [-4.58, 6.56, 49.05], [-0.4, 0.39, 49.05], [-1.51, 2.63, 49.05], [-3.39, 4.48, 47.63], [-6.88, 6.44, 47.63], [-7.58, 2.49, 47.63], [-2.69, 0.53, 47.63], [-5.13, 5.46, 47.59], [-0.95, 1.51, 47.59], [-2.26, 4.28, 46.25], [-8.01, 6.64, 46.25], [-3.82, 0.34, 46.25], [-6.45, 2.68, 46.25], [-0.95, 5.46, 46.25], [-5.14, 1.51, 46.24], [-5.82, 4.35, 46.25], [-4.45, 6.57, 46.25], [-0.26, 0.41, 46.25], [-1.64, 2.61, 46.25], [-5.13, 5.46, 44.9], [-0.95, 1.51, 44.9], [-6.88, 6.44, 44.87], [-3.39, 4.48, 44.86], [-2.69, 0.53, 44.87], [-7.58, 2.49, 44.87], [-7.87, 4.07, 43.44], [-2.4, 6.85, 43.44], [-6.58, 0.12, 43.44], [-3.69, 2.9, 43.44], [-5.69, 4.35, 43.44], [-4.58, 6.56, 43.44], [-0.4, 0.39, 43.44], [-1.51, 2.63, 43.44], [-3.39, 4.48, 42.02], [-6.88, 6.44, 42.02], [-7.58, 2.49, 42.02], [-2.69, 0.53, 42.02], [-5.13, 5.46, 41.98], [-0.95, 1.51, 41.98], [-2.26, 4.28, 40.64], [-8.01, 6.64, 40.64], [-3.82, 0.34, 40.64], [-6.45, 2.68, 40.64], [-0.95, 5.46, 40.64], [-5.14, 1.51, 40.63], [-5.82, 4.35, 40.64], [-4.45, 6.57, 40.64], [-0.26, 0.41, 40.64], [-1.64, 2.61, 40.64], [-5.13, 5.46, 39.29], [-0.95, 1.51, 39.29], [-6.88, 6.44, 39.26], [-3.39, 4.48, 39.25], [-2.69, 0.53, 39.26], [-7.58, 2.49, 39.26], [-7.9, 4.09, 37.86], [-2.39, 6.85, 37.83], [-6.58, 0.14, 37.85], [-3.71, 2.88, 37.88], [-5.7, 4.33, 37.84], [-4.57, 6.58, 37.86], [-0.4, 0.4, 37.81], [-1.51, 2.62, 37.81], [-3.36, 4.45, 36.44], [-6.84, 6.43, 36.42], [-7.68, 2.57, 36.33], [-2.63, 0.54, 36.33], [-5.12, 5.46, 36.46], [-0.98, 1.5, 36.39], [-2.23, 4.33, 35.06], [-7.94, 6.57, 35.02], [-3.97, 0.42, 35.15], [-6.36, 2.7, 35.1], [-0.94, 5.5, 35.18], [-5.22, 1.51, 35.65], [-5.72, 4.34, 35.07], [-4.4, 6.59, 35.15], [-0.21, 0.37, 34.97], [-1.54, 2.66, 34.88], [-4.96, 5.44, 33.86], [-0.38, 1.74, 33.87], [-6.78, 6.3, 33.64], [-3.37, 4.44, 33.67], [-3.6, 0.88, 33.47], [-7.16, 2.39, 33.53], [-2.4, 7.12, 32.42], [-6.14, 7.71, 32.19], [-4.5, 6.43, 32.41], [-1.04, 1.46, 32.27]], "relaxed_positions_A": [[-1.04, 5.45, 7.43], [-3.14, 3.26, 6.84], [-1.05, 0.6, 8.06], [-3.14, 7.23, 8.97], [-1.04, 4.53, 10.37], [-3.14, 2.13, 10.12], [-3.14, 6.13, 12.19], [-1.05, 0.73, 12.24], [-3.14, 3.25, 13.4], [-1.05, 4.65, 14.2], [-3.14, 7.17, 15.36], [-1.05, 1.76, 15.42], [-1.05, 5.71, 17.37], [-3.14, 3.22, 17.42], [-1.05, 0.7, 18.58], [-3.14, 7.2, 19.38], [-1.05, 4.68, 20.54], [-3.14, 2.18, 20.6], [-3.14, 6.13, 22.55], [-1.05, 0.73, 22.6], [-3.14, 3.25, 23.76], [-1.05, 4.65, 24.56], [-3.14, 7.17, 25.72], [-1.05, 1.76, 25.78], [-1.05, 5.72, 27.7], [-3.1, 3.17, 27.78], [-1.17, 0.89, 28.89], [-3.1, 7.4, 29.69], [-1.03, 4.87, 30.86], [-3.14, 2.72, 32.14], [-5.22, 5.45, 7.43], [-7.32, 3.26, 6.84], [-5.23, 0.6, 8.06], [-7.32, 7.23, 8.97], [-5.23, 4.53, 10.37], [-7.32, 2.13, 10.12], [-7.32, 6.13, 12.19], [-5.23, 0.73, 12.24], [-7.32, 3.25, 13.4], [-5.23, 4.65, 14.2], [-7.32, 7.17, 15.36], [-5.23, 1.76, 15.42], [-5.23, 5.71, 17.37], [-7.32, 3.22, 17.42], [-5.23, 0.7, 18.58], [-7.32, 7.2, 19.38], [-5.23, 4.68, 20.54], [-7.32, 2.18, 20.6], [-7.32, 6.13, 22.55], [-5.23, 0.73, 22.6], [-7.32, 3.25, 23.76], [-5.23, 4.65, 24.56], [-7.32, 7.17, 25.72], [-5.23, 1.76, 25.78], [-5.2, 5.67, 27.76], [-7.34, 3.24, 27.7], [-5.27, 0.82, 29.11], [-7.27, 7.19, 29.62], [-5.38, 4.41, 30.68], [-7.65, 2.36, 30.91], [-7.34, 4.39, 54.61], [-3.15, 2.55, 54.61], [-5.31, 4.7, 54.61], [-1.12, 2.27, 54.61], [-3.04, 4.3, 53.24], [-7.56, 6.01, 53.41], [-7.23, 2.66, 53.24], [-3.33, 0.94, 53.4], [-4.63, 5.11, 53.06], [-0.45, 1.84, 53.06], [-2.11, 4.3, 51.7], [-8.08, 6.6, 51.86], [-3.89, 0.35, 51.87], [-6.3, 2.65, 51.7], [-1.01, 5.57, 51.29], [-5.19, 1.4, 51.31], [-5.61, 4.27, 51.81], [-4.37, 6.51, 51.98], [-0.2, 0.45, 51.98], [-1.42, 2.68, 51.81], [-5.12, 5.48, 50.49], [-0.95, 1.47, 50.49], [-6.79, 6.47, 50.59], [-3.37, 4.47, 50.46], [-2.61, 0.48, 50.59], [-7.56, 2.48, 50.45], [-7.86, 4.06, 49.06], [-2.4, 6.84, 49.06], [-6.58, 0.11, 49.06], [-3.68, 2.89, 49.06], [-5.68, 4.34, 49.06], [-4.57, 6.55, 49.06], [-0.39, 0.39, 49.06], [-1.5, 2.62, 49.06], [-3.38, 4.47, 47.64], [-6.87, 6.43, 47.64], [-7.57, 2.48, 47.64], [-2.69, 0.52, 47.64], [-5.13, 5.45, 47.6], [-0.95, 1.5, 47.61], [-2.25, 4.27, 46.26], [-8.01, 6.63, 46.26], [-3.82, 0.33, 46.26], [-6.44, 2.68, 46.26], [-0.94, 5.45, 46.26], [-5.13, 1.5, 46.26], [-5.81, 4.35, 46.26], [-4.44, 6.56, 46.26], [-0.26, 0.4, 46.26], [-1.64, 2.6, 46.26], [-5.13, 5.45, 44.91], [-0.95, 1.5, 44.91], [-6.87, 6.43, 44.88], [-3.38, 4.47, 44.88], [-2.68, 0.52, 44.88], [-7.58, 2.49, 44.88], [-7.86, 4.06, 43.45], [-2.4, 6.84, 43.45], [-6.58, 0.11, 43.45], [-3.68, 2.89, 43.46], [-5.68, 4.34, 43.45], [-4.57, 6.55, 43.45], [-0.39, 0.39, 43.46], [-1.5, 2.62, 43.46], [-3.38, 4.47, 42.03], [-6.87, 6.43, 42.03], [-7.57, 2.48, 42.03], [-2.69, 0.52, 42.03], [-5.13, 5.45, 41.99], [-0.95, 1.5, 42.0], [-2.25, 4.27, 40.65], [-8.01, 6.63, 40.65], [-3.82, 0.33, 40.65], [-6.44, 2.68, 40.65], [-0.94, 5.45, 40.65], [-5.13, 1.5, 40.65], [-5.81, 4.35, 40.65], [-4.44, 6.56, 40.65], [-0.26, 0.4, 40.65], [-1.64, 2.6, 40.65], [-5.13, 5.45, 39.31], [-0.95, 1.5, 39.3], [-6.87, 6.43, 39.27], [-3.38, 4.47, 39.27], [-2.68, 0.52, 39.27], [-7.58, 2.49, 39.27], [-7.89, 4.08, 37.87], [-2.38, 6.85, 37.83], [-6.56, 0.13, 37.86], [-3.71, 2.87, 37.88], [-5.69, 4.32, 37.86], [-4.56, 6.58, 37.88], [-0.39, 0.39, 37.83], [-1.51, 2.62, 37.83], [-3.36, 4.43, 36.46], [-6.83, 6.42, 36.44], [-7.66, 2.55, 36.37], [-2.62, 0.54, 36.35], [-5.11, 5.45, 36.47], [-0.97, 1.49, 36.41], [-2.22, 4.31, 35.08], [-7.94, 6.56, 35.04], [-3.97, 0.42, 35.15], [-6.35, 2.69, 35.12], [-0.94, 5.48, 35.26], [-5.21, 1.5, 35.71], [-5.7, 4.33, 35.09], [-4.39, 6.58, 35.18], [-0.21, 0.36, 35.01], [-1.52, 2.65, 34.93], [-4.94, 5.43, 33.87], [-0.38, 1.73, 33.89], [-6.79, 6.29, 33.68], [-3.35, 4.44, 33.69], [-3.6, 0.91, 33.49], [-7.15, 2.36, 33.56], [-2.39, 7.12, 32.41], [-6.17, 7.65, 32.17], [-4.48, 6.46, 32.46], [-1.04, 1.46, 32.29]], "largest_force_eV_per_A": 0.033}, "notes_on_the_results": {"warnings": ["Bi₂Al₄O₉'s bare levels, and so the dipole, are those of its partly filled plane, and may be far from a real surface's. So may the line-up, where the crystals hardly bond.", "The joined cell has rearranged, moving an atom of La in LaAsTe by 1.3 Å and an atom of O in Bi₂Al₄O₉ by 1.3 Å, and another search could end elsewhere.", "The crystals have begun to react or mix, and the values include that. These atoms have lost at least half of their shortest bonds to their own crystal, and are bonded to the other: 1 La of LaAsTe (from As to O), 1 O of Bi₂Al₄O₉ (from Al to La) and 1 O of Bi₂Al₄O₉ (from Bi to La)."]}, "run_times": ["structure search with the learned potential PET-MAD and D3 (180 atoms): 666 s on 16 vCPUs (Intel Xeon).", "r²SCAN+rVV10 potentials and edges of a bulk crystal in our DFT code, 2 runs (12 to 30 atoms): 7 to 10 s each on 16 vCPUs (AMD EPYC, Intel Xeon).", "HSE06 band edges of a bulk crystal in our DFT code (12 atoms): 24 s on 16 vCPUs (AMD EPYC).", "HSE06 band edges of a bulk crystal in our DFT code (30 atoms): 16 s on 60 vCPUs (AMD EPYC).", "r²SCAN+rVV10 relaxation of a slab in our DFT code, 3 runs (60 to 180 atoms): 59 to 404 s each on 16 vCPUs (AMD EPYC).", "r²SCAN+rVV10 single point of a slab in our DFT code, 3 runs (60 to 180 atoms): 69 to 382 s each on 16 vCPUs (AMD EPYC, Intel Xeon)."]}